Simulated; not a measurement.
{"property": "how strain changes a point defect's energies", "host": "monoclinic HfO2", "formula": "HfO2", "defect": "Ca on a site of Hf paired with W on a site of Hf", "symbol": "Ca_Hf–W_Hf", "method": "Plane-wave PAW DFT, in a supercell of 144 sites with one k-point away from Γ, Gaussian smearing of 0.01 eV and no symmetry, at 0 K and without vibrations, dispersion or spin–orbit coupling. Each charge starts from its own lowest site, structure and spin, which a search of many sites, rebonded shapes and random moves had found in r²SCAN and HSE06, without strain and with an older build. HSE06 relaxed the atoms to 0.005 eV/Å without strain, and to 0.01 at each strain of the series. DD-r²SCAN and r²SCAN each moved the atoms again, without strain. Each method has its own lattice and elastic constants, and its cutoff's middle is 510 eV in HSE06, 570 eV in DD-r²SCAN and 570 eV in r²SCAN. DD-r²SCAN is a dielectric-dependent global hybrid on r²SCAN, whose 22.0% of exact exchange is the inverse of r²SCAN's optical permittivity. Each relaxed cell was searched for lower electronic states, with an open shell's net spin held. A strained one starts from the unstrained structure and magnetic order, so another form may come lower under strain. Dipoles come from the stress less the perfect supercell's, averaged over the defect's own symmetry. Charged formation energies have Kumagai and Oba's correction, with r²SCAN's static permittivity and its slope in the strain. Their dipoles take the band edge's own slope, in place of the program's estimated offset.", "known_error": "Against measurements, and as a share of their mean size, HSE06 missed the volumes of 12 dopants in Si, Ge, GaAs and diamond by 20% on average, the pressure shifts of 16 levels in Si, Ge, GaAs and InP by 19%, and the traceless dipoles of 6 defects in Si and diamond by 26%, with every clear sign right. Most of those levels' shifts are largely the band's own. No other host was checked, and so no oxide or nitride.", "definitions": "Strain and stress are positive in tension. The conventional cell's a lies along x and its b in the plane of x and y, and tensors are listed as xx, yy, zz, yz, xz and xy. The elastic dipole is minus the formation energy's slope in the strain, with the atoms' chemical potentials fixed. The relaxation volume is that energy's slope in the pressure, where 1 Å³ is 6.24 meV/GPa. It's the crystal's change of volume at a fixed number of sites. An atom's listed neighbours are only its nearest, and may leave out bonds that are over about a tenth longer. A charged defect's values depend on where its electrons go, and have the Fermi level tied to the valence band's top unless they name the conduction band. Where a strain splits either edge, dipoles and slopes take its mean, while the series takes the highest valence state and the lowest conduction one. Under biaxial strain the crystal is a film on the named plane with a free face, and under uniaxial stress a bar along the named direction with free sides, both by linear elasticity. The values hold only for the printed form and its copies under the host's symmetry. Any form on an unlike site or along an unlike bond wasn't strained, though it can lie close in energy and have slopes of the other sign.", "notes": ["By the search it can also take the charge -3, +2 and +3, at which it wasn't strained.", "All the methods share a supercell and k-point that needn't have the host's symmetry. Where an unpaired electron has nearly equal orbitals to choose from, that can pick one or turn the dipole."], "host_crystal": {"space_group": "P2_1/c", "a_b_c_Å": {"HSE06": [5.127, 5.174, 5.302], "DD-r²SCAN": [5.102, 5.164, 5.274], "r²SCAN": [5.113, 5.182, 5.295]}, "β_in_HSE06_degrees": 99.6, "volume_per_atom_Å3": {"HSE06": 11.56, "DD-r²SCAN": 11.42, "r²SCAN": 11.53}, "bulk_modulus_GPa": {"HSE06": 209, "DD-r²SCAN": 202, "r²SCAN": 195}, "elastic_constants_in_HSE06_GPa": {"C11": 358, "C12": 180, "C13": 107, "C15": 45, "C22": 421, "C23": 174, "C25": -9, "C33": 305, "C35": 2, "C44": 97, "C46": -11, "C55": 101, "C66": 141}, "band_gap_eV": {"HSE06": 5.72, "DD-r²SCAN": 6.59, "r²SCAN": 4.59}, "gap_under_pressure_meV_per_GPa": {"HSE06": 0.4, "DD-r²SCAN": 7.8, "r²SCAN": 5.4}, "dipole_to_add_per_unit_charge_for_the_conduction_band_in_HSE06_eV": [0.9, 1.7, -2.1, 0.0, -2.7, 0.0]}, "states": [{"charge": 0, "net_spin_μB": 0, "structure_in_HSE06": {"point_group_within_0.1_Å": "1", "in_words": "One Ca has 7 O at 2.19 to 2.42 Å, and lies on a site of Hf, which in the perfect crystal has 7 neighbours at a mean 2.15 Å. One W has 3 O at 1.80 to 1.89 Å and 4 O at 2.05 to 2.25 Å, and lies on a site of Hf, which in the perfect crystal has 7 neighbours at a mean 2.15 Å. The host's other largest moves are O by 0.31 Å.", "nearest_atoms_Å": ["Ca -1.21 0.21 -1.11", "W 1.20 -0.21 1.11", "O -0.23 0.88 1.00", "O 0.12 -1.58 1.76", "O 0.72 -0.79 -0.62", "O 1.91 1.20 2.42", "O 2.85 -1.21 0.26", "O 2.30 -1.17 2.69", "O -0.02 1.90 -1.82", "O -1.95 -1.30 -2.60", "O 2.31 1.34 -0.08", "O -2.80 1.45 0.03", "O -2.39 -1.36 0.16", "O -2.43 1.39 -2.80"]}, "Bader_charges_and_volumes_in_HSE06": "Ca +1.60 e and 10.5 Å³; W +3.21 e and 8.7 Å³; the perfect host's Hf +2.77 e and 9.8 Å³; the perfect host's O -1.39 e and 12.5 Å³", "elastic_dipole_eV": {"HSE06": [4.3, 2.5, 0.9, -1.4, 0.7, 0.4], "DD-r²SCAN": [4.0, 2.2, 0.2, -1.4, 0.8, 0.4], "r²SCAN": [4.3, 2.7, 0.4, -1.5, 0.8, 0.4]}, "relaxation_volume_Å3": {"HSE06": 1.8, "DD-r²SCAN": 1.3, "r²SCAN": 1.6}, "slopes_of_the_formation_energy": {"meV_per_%_of_biaxial_strain": {"(0 0 1)": {"HSE06": -58, "DD-r²SCAN": -58, "r²SCAN": -63}}, "meV_per_%_of_strain_under_uniaxial_stress": {"[1 0 0]": {"HSE06": -29, "DD-r²SCAN": -27, "r²SCAN": -28}}}}, {"charge": -1, "net_spin_μB": 1, "structure_in_HSE06": {"point_group_within_0.04_Å": "1", "in_words": "One W has 3 O at 1.87 to 1.94 Å and 4 O at 2.14 to 2.22 Å, and lies on a site of Hf, which in the perfect crystal has 7 neighbours at a mean 2.15 Å. One Ca has 7 O at 2.19 to 2.41 Å, and lies on a site of Hf, which in the perfect crystal has 7 neighbours at a mean 2.15 Å. The largest moments, in μB, are 0.76 on W.", "nearest_atoms_Å": ["W -1.22 0.21 -1.09", "Ca 1.21 -0.20 1.09", "O 0.26 -0.95 -0.98", "O -0.11 1.62 -1.81", "O -0.65 0.88 0.63", "O -2.86 1.24 -0.20", "O -1.88 -1.28 -2.51", "O -2.33 1.17 -2.70", "O 0.01 -1.88 1.83", "O -2.32 -1.34 0.07", "O 1.95 1.31 2.60", "O 2.83 -1.44 -0.02", "O 2.40 1.38 -0.17", "O 2.43 -1.38 2.80"]}, "Bader_charges_and_volumes_in_HSE06": "W +2.86 e and 9.9 Å³; Ca +1.59 e and 10.5 Å³", "elastic_dipole_eV": {"HSE06": [7.4, 2.8, 2.1, -0.1, 0.0, 0.9], "DD-r²SCAN": [7.8, 2.4, 1.5, -0.6, -0.4, 0.6], "r²SCAN": [7.7, 2.6, 1.4, -0.6, -0.3, 0.5]}, "relaxation_volume_Å3": {"HSE06": 3.3, "DD-r²SCAN": 3.4, "r²SCAN": 3.4}, "relaxation_volume_with_the_Fermi_level_at_the_conduction_band_Å3": {"HSE06": 3.2, "DD-r²SCAN": 2.2, "r²SCAN": 2.6}, "slopes_of_the_formation_energy": {"meV_per_%_of_biaxial_strain": {"(0 0 1)": {"HSE06": -82, "DD-r²SCAN": -89, "r²SCAN": -91}}, "meV_per_%_of_strain_under_uniaxial_stress": {"[1 0 0]": {"HSE06": -61, "DD-r²SCAN": -70, "r²SCAN": -67}}}}, {"charge": -2, "net_spin_μB": 2, "structure_in_HSE06": {"point_group_within_0.04_Å": "1", "in_words": "One Ca has 7 O at 2.20 to 2.43 Å, and lies on a site of Hf, which in the perfect crystal has 7 neighbours at a mean 2.15 Å. One W has 7 O at 1.97 to 2.21 Å, and lies on a site of Hf, which in the perfect crystal has 7 neighbours at a mean 2.15 Å. The largest moments, in μB, are 1.51 on W.", "nearest_atoms_Å": ["Ca -1.24 0.19 -1.07", "W 1.23 -0.18 1.07", "O -0.39 0.92 0.98", "O 0.61 -0.91 -0.65", "O 0.02 -1.67 1.83", "O 1.86 1.30 2.54", "O 2.29 1.35 -0.08", "O 2.33 -1.19 2.69", "O -0.04 1.86 -1.85", "O 2.90 -1.29 0.13", "O -1.99 -1.32 -2.60", "O -2.91 1.43 -0.01", "O -2.46 -1.40 0.16", "O -2.46 1.36 -2.81"]}, "Bader_charges_and_volumes_in_HSE06": "Ca +1.59 e and 10.5 Å³; W +2.49 e and 11.2 Å³", "elastic_dipole_eV": {"HSE06": [13.8, 5.4, 3.1, 0.7, -0.7, 2.2], "DD-r²SCAN": [15.4, 5.7, 5.7, 0.6, -1.0, 2.3], "r²SCAN": [14.5, 5.5, 4.9, 0.6, -0.9, 2.2]}, "relaxation_volume_Å3": {"HSE06": 6.0, "DD-r²SCAN": 8.0, "r²SCAN": 7.5}, "relaxation_volume_with_the_Fermi_level_at_the_conduction_band_Å3": {"HSE06": 5.9, "DD-r²SCAN": 5.5, "r²SCAN": 5.8}, "slopes_of_the_formation_energy": {"meV_per_%_of_biaxial_strain": {"(0 0 1)": {"HSE06": -166, "DD-r²SCAN": -160, "r²SCAN": -155}}, "meV_per_%_of_strain_under_uniaxial_stress": {"[1 0 0]": {"HSE06": -117, "DD-r²SCAN": -132, "r²SCAN": -123}}}}], "levels": [{"transition": "(0/-1)", "above_the_valence_band_eV": {"HSE06": 3.33, "DD-r²SCAN": 3.68, "r²SCAN": 2.72}, "growth_of_its_distance_from_the_valence_band_meV_per_GPa": {"HSE06": 10, "DD-r²SCAN": 13, "r²SCAN": 11}, "growth_of_its_distance_from_the_conduction_band_meV_per_GPa": {"HSE06": -9, "DD-r²SCAN": -5, "r²SCAN": -6}}, {"transition": "(-1/-2)", "above_the_valence_band_eV": {"HSE06": 3.99, "DD-r²SCAN": 4.34, "r²SCAN": 3.3}, "growth_of_its_distance_from_the_valence_band_meV_per_GPa": {"HSE06": 17, "DD-r²SCAN": 28, "r²SCAN": 26}, "growth_of_its_distance_from_the_conduction_band_meV_per_GPa": {"HSE06": -16, "DD-r²SCAN": -21, "r²SCAN": -20}}], "agreement_of_the_methods": "Each of the defect's volumes and slopes has 3 methods. Of the 15 that aren't close to zero, they agree on every sign, and their range is a median 13% of the largest size. They agree on the order of the charges' volumes.", "series_in_HSE06": {"hydrostatic_pressure": {"volume_change_%": [-1.5, 0.0, 1.5], "pressure_GPa": [3.05, 0.0, -3.16], "band_gap_eV": [5.732, 5.718, 5.723], "charge_0": {"change_in_formation_energy_meV": [26, 0, -45], "mean_distance_from_Ca_to_its_7_nearest_O_Å": [2.29, 2.305, 2.321], "mean_distance_from_W_to_its_3_nearest_O_Å": [1.854, 1.854, 1.855]}, "charge_-1": {"change_in_formation_energy_meV": [63, 0, -62], "mean_distance_from_W_to_its_3_nearest_O_Å": [1.912, 1.912, 1.913], "mean_distance_from_Ca_to_its_7_nearest_O_Å": [2.291, 2.304, 2.319]}, "charge_-2": {"change_in_formation_energy_meV": [135, 0, -104], "mean_distance_from_Ca_to_its_7_nearest_O_Å": [2.289, 2.304, 2.319], "mean_distance_from_W_to_its_6_nearest_O_Å": [2.086, 2.096, 2.106]}, "(0/-1)_above_the_valence_band_eV": [3.365, 3.328, 3.312], "(-1/-2)_above_the_valence_band_eV": [4.058, 3.985, 3.942]}, "biaxial_strain_on_(0 0 1)": {"strain_%": [-2.0, -1.0, 0.0, 1.0, 2.0], "stress_GPa": [-8.91, -4.41, 0.0, 4.24, 8.28], "volume_change_per_unit_strain": 1.08, "band_gap_eV": [5.882, 5.782, 5.718, 5.67, 5.63], "rise_of_the_valence_top_beyond_its_mean_slope_meV": [-37, -8, 0, -7, -28], "charge_0": {"change_in_formation_energy_meV": [57, 44, 0, -70, -165], "mean_distance_from_Ca_to_its_7_nearest_O_Å": [2.283, 2.293, 2.305, 2.317, 2.33], "mean_distance_from_W_to_its_3_nearest_O_Å": [1.857, 1.855, 1.854, 1.854, 1.853]}, "charge_-1": {"change_in_formation_energy_meV": [159, 80, 0, -83, -186], "mean_distance_from_W_to_its_3_nearest_O_Å": [1.904, 1.908, 1.912, 1.915, 1.921], "mean_distance_from_Ca_to_its_7_nearest_O_Å": [2.283, 2.293, 2.304, 2.315, 2.33]}, "charge_-2": {"change_in_formation_energy_meV": [362, 172, 0, -158, -306], "mean_distance_from_Ca_to_its_7_nearest_O_Å": [2.284, 2.293, 2.304, 2.315, 2.327], "mean_distance_from_W_to_its_6_nearest_O_Å": [2.083, 2.089, 2.096, 2.103, 2.11]}, "(0/-1)_above_the_valence_band_eV": [3.43, 3.364, 3.328, 3.316, 3.307], "(-1/-2)_above_the_valence_band_eV": [4.189, 4.077, 3.985, 3.91, 3.866]}, "uniaxial_stress_along_[1 0 0]": {"strain_%": [-1.0, 0.0, 1.0], "stress_GPa": [-2.48, 0.0, 2.59], "volume_change_per_unit_strain": 0.49, "band_gap_eV": [5.737, 5.718, 5.7], "charge_0": {"change_in_formation_energy_meV": [26, 0, -33], "mean_distance_from_Ca_to_its_7_nearest_O_Å": [2.301, 2.305, 2.309], "mean_distance_from_W_to_its_3_nearest_O_Å": [1.855, 1.854, 1.853]}, "charge_-1": {"change_in_formation_energy_meV": [60, 0, -61], "mean_distance_from_W_to_its_3_nearest_O_Å": [1.912, 1.912, 1.912], "mean_distance_from_Ca_to_its_7_nearest_O_Å": [2.3, 2.304, 2.308]}, "charge_-2": {"change_in_formation_energy_meV": [117, 0, -118], "mean_distance_from_Ca_to_its_7_nearest_O_Å": [2.3, 2.304, 2.308], "mean_distance_from_W_to_its_6_nearest_O_Å": [2.094, 2.096, 2.097]}, "(0/-1)_above_the_valence_band_eV": [3.362, 3.328, 3.3], "(-1/-2)_above_the_valence_band_eV": [4.042, 3.985, 3.929]}}, "run_times": ["HSE06 relaxation and search for lower states of the perfect supercell, in the DFT code (144 atoms): 42 s on one H200.", "HSE06 relaxation and search for lower states, in the DFT code, 4 runs (144 atoms): 39 to 74 s each on one H100.", "HSE06 relaxations and searches for lower states under strain of the perfect supercell, in the DFT code, 2 runs (144 atoms): 76 to 92 s each on one H200.", "HSE06 relaxations and searches for lower states under strain of the perfect supercell, in the DFT code (144 atoms): 138 s on one H100.", "HSE06 relaxations and searches for lower states under strain, in the DFT code, 3 runs (144 atoms): 263 to 419 s each on one H100.", "DD-r²SCAN relaxation and search for lower states of the perfect supercell, in the DFT code (144 atoms): 56 s on one H200.", "DD-r²SCAN relaxation and search for lower states, in the DFT code, 3 runs (144 atoms): 53 to 116 s each on one H100.", "r²SCAN relaxation and search for lower states of the perfect supercell, in the DFT code (144 atoms): 178 s on 16 vCPUs (AMD EPYC).", "r²SCAN relaxation and search for lower states, in the DFT code, 3 runs (144 atoms): 243 to 647 s each on 16 vCPUs (AMD EPYC 9755, Intel Xeon 6975P-C, Intel Xeon Platinum 8488C)."]}